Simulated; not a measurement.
{"reaction": "Hf(N(CH3)2)4 + Si(OH)(NH2)3 → Hf(OSi(NH2)3)(N(CH3)2)3 + HN(CH3)2", "site": "Si(OH)(NH2)3 stands for a silanol on nitride. The surface is silicon nitride.", "what": "Exchange. It breaks Hf–N and H–O, and makes Hf–O and H–N.", "about": "In area-selective deposition, unwanted growth often starts at a few sites or flaws of the surface that should stay bare. This is one first reaction at such a site, of a precursor, a fragment of one, an inhibitor, a co-reactant or a by-product. The second reactant is a small molecule that stands for one site of a surface, and its other groups only cap the bonds that would go on into the solid. It's free in the gas, so it lacks the solid's stiffness, crowding and neighbouring sites, and a cap that bends round and binds can set a value or a trend. Each molecule is taken as a monomer, though some dimerise, as many of Al's do. The entropies and rates are those of two free molecules, so they don't give a chance of sticking to a surface. The reaction was listed by rule, so the same pair may react faster in another way, and its molecules may never have been made. A complex may be held by a cap, and needn't be the lowest. Formulas show which atoms were joined at the start, and no multiple bonds.", "method": {"program": "PySCF 2.15.1, in Gaussian basis sets with density fitting. Elements beyond Kr have scalar-relativistic core potentials, and lighter ones no relativity.", "search": "The learned potential OrbMol-v2 searched each molecule's shapes, conformers and spins. It sought the path from random guesses with the bonds half made, and by drawing the free molecules together, and followed each saddle down on both sides. Isomers of one complex are taken to interconvert freely.", "structures": "The lowest few forms of each molecule and the lowest path's saddles were relaxed in ωB97X-D3(BJ), in def2-TZVP with def2-SVP on C and H. So were that path's intermediates, and the reactants' complex and the deepest one where the potential binds them by over 34 kJ/mol, in one whole spin. That functional also gave the harmonic vibrations (by finite differences), the dipoles, the Mayer bond orders and the Hirshfeld charges, whose free atoms are spherical, spin-restricted Hartree–Fock ones.", "energies": "Single points on those structures in def2-TZVPD, with no counterpoise correction. ωB97M-V is the main method, and each molecule has the spin that is lowest in it. Open shells are unrestricted, and so is a singlet saddle, pair's complex or molecule with a partly filled d shell, where ωB97X-D3(BJ) finds that lower. Those states were tested for stability only in that functional, from which the others start. The d⁰ molecules of Cr, Ru and Os were tested too, unless a doubt says otherwise, but are taken as open shells only where all four functionals prefer that by 8 kJ/mol or more, since exact exchange favours it. Other singlet molecules are restricted and untested. r²SCAN has no exact exchange, and usually puts barriers too low. Spin–orbit coupling is left out, but for the levels of free O, OH and halogen atoms, which are from separate first-order PBE0 runs in our DFT code.", "thermal_terms": "Ideal gases at 1 bar, of rigid rotors with unscaled harmonic vibrations, each in one conformer. The entropy of modes under about 100 cm⁻¹ is damped by Grimme's formula. All the methods share these terms.", "rates": "Transition-state theory from the free reactants over each saddle, with Eckart's tunnelling. That is in series with their meeting, as hard spheres 5 Å across, and with the products' parting, by detailed balance with such a meeting (or for a single product, with its falling apart at kT/h). They're forward rates, in the limit of high pressure, with any complex in a steady state. An error of 10 kJ/mol changes one eightfold at 300 °C. The shared entropies' error can be tenfold too, and isn't in the spread."}, "known_errors": ["Against measurements on small molecules, ωB97M-V missed three of our five marks. Its reaction enthalpies are off by 7 kJ/mol on average (8%) in 27 cases with no transition metal, which passed, and by 20 (24%) in 14 with one, which missed. Its 16 rates of abstraction are off threefold on average, which passed. Its 12 other rates are off twentyfold, and their changes between like cases by 106%, which missed. The worst are its only two of transition metals: Ti(NMe2)4 with NH3 is ten million times too slow, for no known reason, and Fe(CO)4 with H2, which changes spin, 20,000 times too fast. Its 20 activation energies are off by 7 kJ/mol (42%), which missed. In that order CCSD(T), which lacks that Ti case, is off by 6%, 16%, elevenfold, eightfold and 21%. Four more cases have no calculated rate. Nearly all the rates are of silanes and germanes, and none is of Mo, W, Ru, Rh or Ir, nor of an exchange between centres, a silylation, an addition to an oxo or a transfer of O.", "In 47 random cases with a rate, most of them small, a separate search from other random starts gave one over ten times higher in 1 (2%), by 300,000 times, and over ten times lower in 2.", "DFT refines only the potential's lowest saddle for a stage, unless that fails. ", "No site's model was checked against a measurement on a surface. So a small difference between two sites may be chance."], "molecules": {"Hf(N(CH3)2)4": {"spin": "singlet", "reacting_bonds": ["Hf–N 2.05 Å, order 1.04"], "charges_e": ["Hf +0.70"], "dipole_D": 0.01, "symmetry_number": 2}, "Si(OH)(NH2)3": {"spin": "singlet", "reacting_bonds": ["H–O 0.96 Å, order 0.94"], "dipole_D": 1.44, "symmetry_number": 1}, "Hf(OSi(NH2)3)(N(CH3)2)3": {"spin": "singlet", "reacting_bonds": ["Hf–O 2.04 Å, order 0.84"], "charges_e": ["Hf +0.72"], "dipole_D": 2.75, "symmetry_number": 1}, "HN(CH3)2": {"spin": "singlet", "reacting_bonds": ["H–N 1.01 Å, order 0.98"], "dipole_D": 1.07, "symmetry_number": 1}}, "reaction_enthalpy_at_298_K_kJ_mol": {"ωB97M-V": -99.1, "PW6B95-D3(BJ)": -97.8, "PBE0-D3(BJ)": -90.9, "r²SCAN-D4": -92.8, "range": "8.2 kJ/mol, 9% of their mean size", "signs": "agree"}, "of_which_zero_point_kJ_mol": 8.4, "reaction_entropy_at_298_K_J_mol_K": -31.0, "ωB97M-V_reaction_free_energy_at_1_bar_kJ_mol": {"100 °C": -87.7, "200 °C": -84.8, "300 °C": -81.7, "400 °C": -78.6}, "paths": [{"whole_spin": "singlet", "tries": 88, "path": "The lowest found. A lower one may exist.", "stages": [{"no_barrier": "On the potential the free reactants can fall together into the products' complex with no barrier. ωB97X-D3(BJ) single points at 20 places on that approach, from +7 to -182 kJ/mol over those molecules in their lowest spins, show none over 4 kJ/mol, though one between two of them wouldn't show, and that functional and basis tend to bind more than ωB97M-V does."}], "lowest_complexes_found": [{"what": "the products' complex", "enthalpy_over_the_free_reactants_at_298_K_kJ_mol": {"ωB97M-V": -177.3, "PW6B95-D3(BJ)": -176.5, "PBE0-D3(BJ)": -160.3, "r²SCAN-D4": -164.0, "range": "17.0 kJ/mol, 10% of their mean size", "signs": "agree"}, "entropy_at_298_K_J_mol_K": -234.8, "parting": ["Hf–N 2.48 Å, order 0.27", "H–O 2.51 Å, order 0.00"], "forming": ["Hf–O 2.10 Å, order 0.74", "H–N 1.02 Å, order 0.94"], "other_bonds_between_the_two": ["Hf–Si 2.92 Å, order 0.12", "Hf–N 2.49 Å, order 0.40"], "charge_on_the_first_reactants_atoms_e": 0.05}, {"what": "the reactants' complex", "enthalpy_over_the_free_reactants_at_298_K_kJ_mol": {"ωB97M-V": -66.3, "PW6B95-D3(BJ)": -60.4, "PBE0-D3(BJ)": -63.7, "r²SCAN-D4": -63.9, "range": "5.9 kJ/mol, 9% of their mean size", "signs": "agree"}, "entropy_at_298_K_J_mol_K": -214.2, "parting": ["Hf–N 2.10 Å, order 0.83", "H–O 0.99 Å, order 0.87"], "forming": ["Hf–O 3.80 Å, order 0.00", "H–N 1.81 Å, order 0.08"], "other_bonds_between_the_two": ["Hf–N 2.50 Å, order 0.33"], "charge_on_the_first_reactants_atoms_e": -0.06}]}], "rates": {"no_saddle": "The methods enter only by the reaction's free energy, so their agreement says nothing of the rate's error.", "°C": [100, 200, 300, 400], "log10_rate_constant_cm3_per_molecule_and_s": {"hard spheres": [-9.6, -9.5, -9.5, -9.5]}, "ωB97M-V_log10_chance_per_collision": [0.0, 0.0, 0.0, 0.0], "ωB97M-V_limited_at_300_°C_by": "the reactants' meeting, so this is only a ceiling, and the need to line up can make the real rate far lower"}, "doubts": ["Some of these results are doubtful; see the notes after them."], "notes_on_the_results": {"doubts": ["In the product the new group has bent back and binds the metal again (Hf–N 2.51 Å, order 0.29), which lowers its enthalpy and entropy. A surface may not allow that, unless it's by a neighbouring group of the site itself."]}, "run_times": ["search over shapes, conformers and spins, with the learned potential OrbMol-v2, 2 runs (37 to 39 atoms): 169 to 257 s each on 16 vCPUs (AMD EPYC).", "ωB97X-D3(BJ) relaxations and vibrations, and single points in four functionals, in PySCF (37 atoms): 4,979 s on 16 vCPUs (Intel Xeon).", "search over shapes, conformers and spins, with the learned potential OrbMol-v2, 2 runs (10 to 12 atoms): 25 s each on 4 vCPUs (AMD EPYC, Intel Xeon).", "ωB97X-D3(BJ) relaxations and vibrations, and single points in four functionals, in PySCF (12 atoms): 212 s on 8 vCPUs (AMD EPYC).", "ωB97X-D3(BJ) relaxations and vibrations, and single points in four functionals, in PySCF (39 atoms): 6,589 s on 32 vCPUs (AMD EPYC).", "ωB97X-D3(BJ) relaxations and vibrations, and single points in four functionals, in PySCF (10 atoms): 95 s on 4 vCPUs (AMD EPYC).", "search for a reaction's path, with the learned potential OrbMol-v2 (49 atoms): 1,595 s on 16 vCPUs (Intel Xeon).", "ωB97X-D3(BJ) single points along a path, in PySCF (49 atoms): 3,443 s on 32 vCPUs (AMD EPYC).", "ωB97X-D3(BJ) relaxation of a complex, its vibrations, and single points in four functionals, in PySCF, 2 runs (49 atoms): 16,033 to 20,834 s each on 32 vCPUs (AMD EPYC)."]}